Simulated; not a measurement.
{"material": "P6₃/mmc Ti₃Al(0001) on Cmc2₁ BaMgF₄(010)", "family": "metals on semiconductors and insulators", "design": {"substrate": "BaMgF4", "film": "Ti3Al", "fit": 1}, "method": "One abrupt interface between two stoichiometric slabs in vacuum, at 0 K, with the film strained to the substrate. Indices are on the axes of each space group's standard setting. Each crystal was relaxed beforehand in r²SCAN+rVV10 in VASP. The learned potential PET-MAD ranked its faces and endings, and with D3 chose the arrangement, and but for magnetic metals and some other magnets set the film's thinning and inner displacements and each slab's far face, which DFT holds as they are. r²SCAN+rVV10 in our DFT code (PAW, 480 eV, dipole correction) relaxed up to 6 Å on each side of the interface, and the same atoms of each slab alone, for up to three pairs of endings. The values are those of the pair with the highest work of separation less the cost of its two cuts, which is the potential's less what the bare slabs gain in DFT. Band edges are those of the unstrained bulk crystals in HSE06, plus any spin–orbit shift from r²SCAN in VASP, lined up by the atoms' potentials in each slab's middle, and followed to the interface along any field there.", "check_against_measurements": {"summary": "The barriers were compared with published measurements on 249 pairs, whatever face was measured and with a pair's two barriers related by its measured gap, and were 0.45 eV off for electrons and 0.53 for holes (root mean square), with the largest misses on wide gaps. Their differences between two substrates under one metal beat predicting none, though for electrons only narrowly without the gaps of over 5 eV, but those between two metals on one substrate didn't: they were 0.44 eV off against 0.38, though 70% of those measured at 0.2 eV or more had the right sign. The works were compared with those of 62 pairs, mostly from liquid drops on ceramics or glass and then raised by 28% (the median by which the solid metals' calculated surface energies exceed their liquids' measured surface tensions), and were 0.76 J/m² too high on average, most of all on nitrides, SiC and diamond, and their differences were worse than predicting none (1.04 against 0.54 J/m²). The dipole is unchecked. Where two metals' barriers were calculated to differ by 0.65 eV or more, the measured difference was typically a third of that, so a ranking of metals is the calculation's, and may not hold in real contacts. The 25 electron barriers that were calculated at 0.6 eV or less, with 1.5 eV or more for holes, were 0.5 eV too low on average. About a fifth of the library was added after this comparison: most of its magnets, ordered alloys and semimetals, every crystal of over 24 atoms, and those with Pr, Nd or a noble gas. Eleven electron barriers with those metals, seven of them Cr's, were then 0.77 eV off, or 0.43 without Cr on BN, which was 2.2 eV too low. Three more were stopped unfinished.", "properties": {"electron barrier": {"bar": "missed, with an error in a change of substrate of 0.63 eV, against a bar of 0.40 and 1.31 for predicting no change", "least_change_taken_as_resolved": "0.65 eV"}, "hole barrier": {"bar": "missed, with an error in a change of substrate of 0.80 eV, against a bar of 0.40 and 1.71 for predicting no change", "least_change_taken_as_resolved": "0.8 eV"}}, "failed": {"a barrier's change between two metals on one substrate": "an error of 0.44 eV, against a bar of 0.40 and 0.38 for predicting no change", "work of separation": "an error in a change of 1.04 J/m², against a bar of 0.45 and 0.54 for predicting no change"}}, "known_limit": "Against measurements of liquid metals on crystals with a gap, this method's works of separation did worse than predicting no change. They are those of ideal, clean faces, and can be many times the measured ones, above all on diamond, SiC and nitrides. Our DFT code often warns that a k-mesh, which is shifted off Γ, lacks the crystal's symmetry. For 107 bulk crystals with that warning, the HSE06 gaps were within 0.1 eV of VASP's. Its effect on the slabs is untested.", "warnings": ["Nothing tests how far the two crystals would react in time, or whether this interface could be grown. Other faces, endings or oxygen contents can give very different values."], "substrate": {"formula": "BaMgF4", "space_group": "Cmc2_1", "lattice_lengths_A": [4.108, 14.245, 5.765], "face": "(010)", "cells_in_the_ending": 1, "outer_planes_before_relaxing": "F, F at 0.4 Å, Ba at 0.7 Å, MgF at 1.6 Å", "on_the_relaxed_bare_face": "each element's outermost atom lies at a depth of 0.0 Å for F, 0.9 Å for Ba and 1.4 Å for Mg", "hse06_gap_eV": 9.46, "r2scan_rvv10_gap_without_spin_orbit_coupling_eV": 8.11, "spin_orbit_coupling_included": true, "bare_ionisation_energy_eV": 10.17, "bare_electron_affinity_eV": 0.71}, "film": {"formula": "Ti3Al", "space_group": "P6_3/mmc", "lattice_lengths_A": [5.74, 5.74, 4.624], "face": "(0001)", "cells_in_the_ending": 1, "outer_planes_before_relaxing": "Ti₃Al, Ti₃Al at 2.3 Å", "on_the_relaxed_bare_face": "each element's outermost atom lies at a depth of 0.0 Å for Al and 0.1 Å for Ti", "note": "The lattice lengths are the unstrained crystal's, and the bare levels the strained film's.", "bare_work_function_eV": 4.3}, "fit": "4 cells of Ti₃Al(0001) on 5 of BaMgF₄(010), with [11-20] along [001], in 118.4 Å² and 260 atoms; the film is strained by +3.3% and +0.4% in the plane and −0.9% along its normal", "values": {"electron_barrier_eV": 1.85, "hole_barrier_eV": 7.62, "work_of_separation_J_per_m2": 0.67, "shortest_distance_across_A": 2.07, "interface_dipole_eV": 1.74}, "standard_errors": {}, "definitions": {"electron_barrier_eV": "The substrate's conduction edge less the Fermi level.", "hole_barrier_eV": "The Fermi level less the substrate's valence edge.", "work_of_separation_J_per_m2": "The energy to part the interface into two relaxed slabs, with the film still strained.", "shortest_distance_across_A": "The shortest distance between an atom of the substrate and one of the film.", "interface_dipole_eV": "How far joining raises the film's levels against the substrate's, from where a common vacuum level puts them."}, "search": ["the learned potential PET-MAD, with D3's dispersion, relaxed 32 placings, and has a work of separation of 0.91 J/m² for this one", "BaMgF₄ ends, before relaxing and in one cell of its face, in F, F at 0.4 Å, Ba at 0.7 Å, MgF at 1.6 Å", "Ti₃Al ends, before relaxing and in one cell of its face, in Ti₃Al, Ti₃Al at 2.3 Å"], "other_endings": [], "bonding": "shortest distance across 2.07 Å (Ti–F, the film's atom first); contacts within 1.17 times their covalent radii and 0.7 Å of both atoms' shortest: Ti–F 5.9 per nm² at 2.07–2.51 Å, Ti–Ba 2.5 per nm² at 3.16–3.75 Å, Al–Ba 1.7 per nm² at 3.48–3.53 Å", "structure": {"cell_A": [[0.0, 5.765, 0.0], [-20.542, 0.0, 0.0], [0.0, 0.0, 44.8]], "symbols": "F F Ba Mg F F F F Mg Ba F F F F Ba Mg F F F F Mg Ba F F F F Ba Mg F F F F Mg Ba F F F F Ba Mg F F F F Mg Ba F F F F Ba Mg F F F F Mg Ba F F F F Ba Mg F F F F Mg Ba F F F F Ba Mg F F F F Mg Ba F F F F Ba Mg F F F F Mg Ba F F F F Ba Mg F F F F Mg Ba F F F F Ba Mg F F F F Mg Ba F F F F Ba Mg F F F F Mg Ba F F F F Ba Mg F F F F Mg Ba F F F F Ba Mg F F F F Mg Ba F F F F Ba Mg F F F F Mg Ba F F F F Ba Mg F F F F Mg Ba F F Ti Ti Ti Al Ti Ti Ti Al Ti Ti Ti Al Ti Ti Ti Al Ti Ti Ti Al Ti Ti Ti Al Ti Ti Ti Al Ti Ti Ti Al Ti Ti Ti Al Ti Ti Ti Al Ti Ti Ti Al Ti Ti Ti Al Ti Ti Ti Al Ti Ti Ti Al Ti Ti Ti Al Ti Ti Ti Al Ti Ti Ti Al Ti Ti Ti Al Ti Ti Ti Al Ti Ti Ti Al", "substrate_atoms": 180, "positions_from_the_learned_potential_A": [[-14.38, 4.31, 6.77], [-14.38, 1.43, 7.15], [-16.44, 2.89, 7.64], [-14.38, 5.61, 8.22], [-16.43, 5.57, 8.39], [-14.38, 3.89, 9.3], [-14.38, 0.96, 9.85], [-16.43, 2.66, 10.68], [-14.38, 2.69, 10.82], [-16.43, 5.75, 11.65], [-14.38, 4.2, 12.01], [-14.38, 1.51, 12.37], [-16.43, 4.4, 13.9], [-12.33, 1.32, 14.26], [-14.38, 2.87, 14.62], [-16.43, 5.57, 15.45], [-14.38, 5.54, 15.57], [-16.43, 3.82, 16.38], [-16.43, 0.94, 17.01], [-14.38, 2.66, 17.82], [-16.43, 2.69, 17.94], [-14.38, 5.75, 18.77], [-16.43, 4.2, 19.13], [-12.33, 1.51, 19.5], [-14.38, 4.4, 21.02], [-14.38, 1.32, 21.39], [-16.44, 2.89, 21.63], [-14.36, 5.6, 22.58], [-16.43, 5.59, 22.71], [-14.45, 3.99, 23.78], [-14.34, 1.04, 24.15], [-12.32, 2.73, 25.26], [-14.43, 2.7, 25.25], [-12.33, 5.64, 25.95], [-14.55, 4.18, 26.56], [-14.58, 1.38, 26.68], [-10.27, 4.31, 6.77], [-10.27, 1.43, 7.15], [-12.33, 2.89, 7.64], [-10.27, 5.61, 8.22], [-12.33, 5.57, 8.39], [-10.27, 3.89, 9.3], [-10.27, 0.96, 9.85], [-12.32, 2.66, 10.68], [-10.27, 2.69, 10.82], [-12.33, 5.75, 11.65], [-10.27, 4.2, 12.01], [-10.27, 1.51, 12.37], [-12.33, 4.4, 13.9], [-8.22, 1.32, 14.26], [-10.27, 2.87, 14.62], [-12.33, 5.57, 15.45], [-10.27, 5.54, 15.57], [-12.33, 3.82, 16.38], [-12.33, 0.94, 17.01], [-10.27, 2.66, 17.82], [-12.33, 2.69, 17.94], [-10.27, 5.75, 18.77], [-12.33, 4.2, 19.13], [-8.22, 1.51, 19.5], [-10.27, 4.4, 21.02], [-10.27, 1.32, 21.39], [-12.33, 2.88, 21.63], [-10.29, 5.59, 22.59], [-12.32, 5.51, 22.73], [-10.2, 3.97, 23.76], [-10.29, 1.03, 24.15], [-8.12, 2.62, 25.17], [-10.22, 2.69, 25.24], [-8.12, 5.55, 25.58], [-10.11, 4.19, 26.53], [-10.07, 1.38, 26.67], [-6.16, 4.31, 6.77], [-6.16, 1.43, 7.15], [-8.22, 2.89, 7.64], [-6.16, 5.61, 8.22], [-8.22, 5.57, 8.39], [-6.16, 3.89, 9.3], [-6.16, 0.96, 9.85], [-8.22, 2.66, 10.68], [-6.16, 2.69, 10.82], [-8.22, 5.75, 11.65], [-6.16, 4.2, 12.01], [-6.16, 1.51, 12.37], [-8.22, 4.4, 13.9], [-4.11, 1.32, 14.26], [-6.16, 2.87, 14.62], [-8.22, 5.57, 15.45], [-6.16, 5.54, 15.57], [-8.22, 3.82, 16.38], [-8.22, 0.94, 17.01], [-6.16, 2.66, 17.82], [-8.22, 2.69, 17.94], [-6.16, 5.75, 18.77], [-8.22, 4.2, 19.13], [-4.11, 1.51, 19.5], [-6.16, 4.4, 21.02], [-6.16, 1.32, 21.39], [-8.22, 2.89, 21.63], [-6.17, 5.59, 22.54], [-8.22, 5.58, 22.7], [-6.18, 3.98, 23.73], [-6.16, 0.98, 24.15], [-4.06, 2.63, 24.85], [-6.05, 2.65, 25.21], [-4.05, 5.47, 25.47], [-6.04, 4.11, 26.46], [-5.53, 1.51, 26.75], [-2.05, 4.31, 6.77], [-2.05, 1.43, 7.15], [-4.11, 2.89, 7.64], [-2.05, 5.61, 8.22], [-4.11, 5.57, 8.39], [-2.05, 3.89, 9.3], [-2.05, 0.96, 9.85], [-4.11, 2.66, 10.68], [-2.05, 2.69, 10.82], [-4.11, 5.75, 11.65], [-2.05, 4.2, 12.01], [-2.05, 1.51, 12.37], [-4.11, 4.4, 13.9], [-0.0, 1.32, 14.26], [-2.05, 2.87, 14.62], [-4.11, 5.57, 15.45], [-2.05, 5.54, 15.57], [-4.11, 3.82, 16.38], [-4.11, 0.94, 17.01], [-2.05, 2.66, 17.82], [-4.11, 2.69, 17.94], [-2.05, 5.75, 18.77], [-4.11, 4.2, 19.13], [-0.0, 1.51, 19.5], [-2.05, 4.4, 21.02], [-2.05, 1.32, 21.39], [-4.1, 2.88, 21.64], [-2.06, 5.56, 22.5], [-4.13, 5.55, 22.66], [-2.08, 3.92, 23.6], [-2.07, 0.94, 24.04], [-0.07, 2.64, 24.79], [-2.06, 2.56, 25.1], [-0.08, 5.47, 25.49], [-2.06, 4.05, 26.24], [-2.07, 1.11, 26.6], [-18.49, 4.31, 6.77], [-18.49, 1.43, 7.15], [-0.0, 2.89, 7.64], [-18.49, 5.61, 8.22], [-0.0, 5.57, 8.39], [-18.49, 3.89, 9.3], [-18.49, 0.96, 9.85], [-20.54, 2.66, 10.68], [-18.49, 2.69, 10.82], [-20.54, 5.75, 11.65], [-18.49, 4.2, 12.01], [-18.49, 1.51, 12.37], [-20.54, 4.4, 13.9], [-16.43, 1.32, 14.26], [-18.49, 2.87, 14.62], [-20.54, 5.57, 15.45], [-18.49, 5.54, 15.57], [-20.54, 3.82, 16.38], [-20.54, 0.94, 17.01], [-18.49, 2.66, 17.82], [-20.54, 2.69, 17.94], [-18.49, 5.75, 18.77], [-20.54, 4.2, 19.13], [-16.43, 1.51, 19.5], [-18.49, 4.4, 21.02], [-18.49, 1.32, 21.39], [-0.0, 2.88, 21.65], [-18.49, 5.58, 22.54], [-20.53, 5.54, 22.68], [-18.46, 3.91, 23.63], [-18.51, 0.94, 24.18], [-16.52, 2.6, 25.13], [-18.61, 2.65, 25.16], [-16.49, 5.56, 25.56], [-18.56, 4.18, 26.29], [-19.25, 1.62, 26.75], [-14.94, 4.56, 37.92], [-12.55, 0.15, 37.92], [-14.94, 1.5, 37.92], [-12.42, 3.03, 38.03], [-11.54, 4.46, 35.73], [-14.05, 3.03, 35.72], [-11.54, 1.61, 35.73], [-14.12, 0.15, 35.66], [-14.97, 4.5, 33.4], [-12.48, 0.15, 33.4], [-14.99, 1.58, 33.4], [-12.41, 3.03, 33.4], [-11.48, 4.38, 31.18], [-14.01, 3.0, 31.09], [-11.49, 1.62, 31.19], [-14.16, 0.12, 31.17], [-14.85, 4.42, 28.78], [-12.34, 0.06, 29.27], [-14.81, 1.42, 28.72], [-12.34, 2.96, 28.89], [-9.8, 1.67, 37.92], [-7.42, 3.03, 37.92], [-9.8, 4.39, 37.92], [-7.28, 0.15, 38.03], [-6.41, 1.58, 35.73], [-8.92, 0.15, 35.72], [-6.4, 4.49, 35.73], [-8.99, 3.04, 35.66], [-9.84, 1.62, 33.4], [-7.35, 3.03, 33.4], [-9.85, 4.46, 33.4], [-7.28, 0.15, 33.4], [-6.39, 1.57, 31.07], [-8.97, 0.11, 31.13], [-6.42, 4.47, 31.11], [-8.97, 3.0, 31.1], [-9.86, 1.51, 28.72], [-7.37, 3.02, 28.92], [-9.86, 4.35, 28.73], [-7.39, 0.11, 28.94], [-4.67, 4.56, 37.92], [-2.28, 0.15, 37.92], [-4.67, 1.5, 37.92], [-2.15, 3.03, 38.03], [-1.27, 4.46, 35.73], [-3.78, 3.03, 35.72], [-1.27, 1.61, 35.73], [-3.85, 0.15, 35.66], [-4.7, 4.5, 33.4], [-2.21, 0.15, 33.4], [-4.71, 1.58, 33.4], [-2.14, 3.03, 33.4], [-1.32, 4.54, 31.11], [-3.77, 3.03, 31.07], [-1.2, 1.64, 31.01], [-3.83, 0.2, 31.09], [-4.71, 4.54, 28.98], [-2.23, 0.3, 28.75], [-4.79, 1.5, 28.72], [-2.1, 3.19, 28.84], [-20.07, 1.67, 37.92], [-17.69, 3.03, 37.92], [-20.07, 4.39, 37.92], [-17.55, 0.15, 38.03], [-16.68, 1.58, 35.73], [-19.19, 0.15, 35.72], [-16.68, 4.49, 35.73], [-19.26, 3.04, 35.66], [-20.11, 1.62, 33.4], [-17.62, 3.03, 33.4], [-20.12, 4.46, 33.4], [-17.55, 0.15, 33.4], [-16.61, 1.63, 31.13], [-19.12, 0.22, 31.1], [-16.66, 4.49, 31.15], [-19.22, 3.05, 31.13], [-19.91, 1.68, 28.7], [-17.48, 3.06, 28.99], [-20.11, 4.57, 29.08], [-17.36, 0.16, 28.93]], "relaxed_positions_A": [[-14.38, 4.31, 6.77], [-14.38, 1.43, 7.15], [-16.44, 2.89, 7.64], [-14.38, 5.61, 8.22], [-16.43, 5.57, 8.39], [-14.38, 3.89, 9.3], [-14.38, 0.96, 9.85], [-16.43, 2.66, 10.68], [-14.38, 2.69, 10.82], [-16.43, 5.75, 11.65], [-14.38, 4.2, 12.01], [-14.38, 1.51, 12.37], [-16.43, 4.4, 13.9], [-12.33, 1.32, 14.26], [-14.38, 2.87, 14.62], [-16.43, 5.57, 15.45], [-14.38, 5.54, 15.57], [-16.43, 3.82, 16.38], [-16.43, 0.94, 17.01], [-14.38, 2.66, 17.82], [-16.43, 2.69, 17.94], [-14.38, 5.75, 18.77], [-16.43, 4.2, 19.13], [-12.33, 1.51, 19.5], [-14.38, 4.4, 21.02], [-14.38, 1.32, 21.39], [-16.43, 2.87, 21.75], [-14.35, 5.6, 22.61], [-16.42, 5.58, 22.71], [-14.4, 3.91, 23.66], [-14.3, 1.03, 24.17], [-12.32, 2.76, 25.21], [-14.39, 2.73, 25.24], [-12.33, 5.74, 26.19], [-14.53, 4.25, 26.51], [-14.58, 1.49, 26.72], [-10.27, 4.31, 6.77], [-10.27, 1.43, 7.15], [-12.33, 2.89, 7.64], [-10.27, 5.61, 8.22], [-12.33, 5.57, 8.39], [-10.27, 3.89, 9.3], [-10.27, 0.96, 9.85], [-12.32, 2.66, 10.68], [-10.27, 2.69, 10.82], [-12.33, 5.75, 11.65], [-10.27, 4.2, 12.01], [-10.27, 1.51, 12.37], [-12.33, 4.4, 13.9], [-8.22, 1.32, 14.26], [-10.27, 2.87, 14.62], [-12.33, 5.57, 15.45], [-10.27, 5.54, 15.57], [-12.33, 3.82, 16.38], [-12.33, 0.94, 17.01], [-10.27, 2.66, 17.82], [-12.33, 2.69, 17.94], [-10.27, 5.75, 18.77], [-12.33, 4.2, 19.13], [-8.22, 1.51, 19.5], [-10.27, 4.4, 21.02], [-10.27, 1.32, 21.39], [-12.33, 2.87, 21.76], [-10.3, 5.59, 22.61], [-12.32, 5.53, 22.62], [-10.25, 3.9, 23.66], [-10.33, 1.03, 24.17], [-8.16, 2.63, 25.01], [-10.25, 2.73, 25.24], [-8.15, 5.66, 25.67], [-10.12, 4.25, 26.5], [-10.05, 1.46, 26.72], [-6.16, 4.31, 6.77], [-6.16, 1.43, 7.15], [-8.22, 2.89, 7.64], [-6.16, 5.61, 8.22], [-8.22, 5.57, 8.39], [-6.16, 3.89, 9.3], [-6.16, 0.96, 9.85], [-8.22, 2.66, 10.68], [-6.16, 2.69, 10.82], [-8.22, 5.75, 11.65], [-6.16, 4.2, 12.01], [-6.16, 1.51, 12.37], [-8.22, 4.4, 13.9], [-4.11, 1.32, 14.26], [-6.16, 2.87, 14.62], [-8.22, 5.57, 15.45], [-6.16, 5.54, 15.57], [-8.22, 3.82, 16.38], [-8.22, 0.94, 17.01], [-6.16, 2.66, 17.82], [-8.22, 2.69, 17.94], [-6.16, 5.75, 18.77], [-8.22, 4.2, 19.13], [-4.11, 1.51, 19.5], [-6.16, 4.4, 21.02], [-6.16, 1.32, 21.39], [-8.22, 2.87, 21.76], [-6.17, 5.57, 22.55], [-8.23, 5.57, 22.7], [-6.2, 3.82, 23.49], [-6.17, 0.93, 24.16], [-4.08, 2.61, 24.71], [-6.07, 2.67, 25.1], [-4.05, 5.57, 25.57], [-6.11, 4.25, 26.11], [-5.52, 1.67, 26.73], [-2.05, 4.31, 6.77], [-2.05, 1.43, 7.15], [-4.11, 2.89, 7.64], [-2.05, 5.61, 8.22], [-4.11, 5.57, 8.39], [-2.05, 3.89, 9.3], [-2.05, 0.96, 9.85], [-4.11, 2.66, 10.68], [-2.05, 2.69, 10.82], [-4.11, 5.75, 11.65], [-2.05, 4.2, 12.01], [-2.05, 1.51, 12.37], [-4.11, 4.4, 13.9], [0.0, 1.32, 14.26], [-2.05, 2.87, 14.62], [-4.11, 5.57, 15.45], [-2.05, 5.54, 15.57], [-4.11, 3.82, 16.38], [-4.11, 0.94, 17.01], [-2.05, 2.66, 17.82], [-4.11, 2.69, 17.94], [-2.05, 5.75, 18.77], [-4.11, 4.2, 19.13], [0.0, 1.51, 19.5], [-2.05, 4.4, 21.02], [-2.05, 1.32, 21.39], [-4.1, 2.86, 21.76], [-2.04, 5.54, 22.53], [-4.12, 5.54, 22.67], [-2.07, 3.78, 23.44], [-2.03, 0.88, 24.07], [-0.05, 2.65, 24.73], [-2.06, 2.57, 25.05], [-0.08, 5.56, 25.69], [-2.09, 4.14, 26.03], [-2.11, 1.27, 26.6], [-18.49, 4.31, 6.77], [-18.49, 1.43, 7.15], [-0.0, 2.89, 7.64], [-18.49, 5.61, 8.22], [-0.0, 5.57, 8.39], [-18.49, 3.89, 9.3], [-18.49, 0.96, 9.85], [-20.54, 2.66, 10.68], [-18.49, 2.69, 10.82], [-20.54, 5.75, 11.65], [-18.49, 4.2, 12.01], [-18.49, 1.51, 12.37], [-20.54, 4.4, 13.9], [-16.43, 1.32, 14.26], [-18.49, 2.87, 14.62], [-20.54, 5.57, 15.45], [-18.49, 5.54, 15.57], [-20.54, 3.82, 16.38], [-20.54, 0.94, 17.01], [-18.49, 2.66, 17.82], [-20.54, 2.69, 17.94], [-18.49, 5.75, 18.77], [-20.54, 4.2, 19.13], [-16.43, 1.51, 19.5], [-18.49, 4.4, 21.02], [-18.49, 1.32, 21.39], [-0.0, 2.86, 21.76], [-18.49, 5.56, 22.57], [-20.53, 5.52, 22.67], [-18.45, 3.78, 23.46], [-18.51, 0.92, 24.18], [-16.48, 2.62, 24.99], [-18.59, 2.67, 25.09], [-16.47, 5.68, 25.67], [-18.5, 4.28, 26.05], [-19.16, 1.73, 26.75], [-14.93, 4.63, 38.06], [-12.55, 0.23, 38.06], [-14.93, 1.58, 38.06], [-12.41, 3.11, 38.16], [-11.54, 4.54, 35.87], [-14.04, 3.11, 35.86], [-11.53, 1.68, 35.86], [-14.11, 0.23, 35.8], [-14.97, 4.58, 33.54], [-12.47, 0.23, 33.54], [-14.98, 1.66, 33.54], [-12.41, 3.11, 33.54], [-11.51, 4.5, 31.33], [-14.0, 3.09, 31.23], [-11.5, 1.68, 31.32], [-14.17, 0.21, 31.29], [-14.81, 4.5, 28.85], [-12.37, 0.14, 29.35], [-14.76, 1.54, 28.79], [-12.31, 3.05, 29.05], [-9.79, 1.75, 38.06], [-7.41, 3.11, 38.06], [-9.79, 4.46, 38.06], [-7.27, 0.23, 38.16], [-6.4, 1.66, 35.87], [-8.91, 0.23, 35.86], [-6.4, 4.57, 35.86], [-8.98, 3.11, 35.8], [-9.83, 1.7, 33.54], [-7.34, 3.11, 33.54], [-9.84, 4.54, 33.54], [-7.27, 0.23, 33.54], [-6.38, 1.61, 31.21], [-8.96, 0.2, 31.24], [-6.42, 4.49, 31.24], [-9.0, 3.07, 31.25], [-9.77, 1.55, 28.78], [-7.37, 3.02, 29.1], [-9.8, 4.44, 28.83], [-7.34, 0.11, 29.05], [-4.66, 4.63, 38.06], [-2.27, 0.23, 38.06], [-4.66, 1.58, 38.06], [-2.14, 3.11, 38.16], [-1.26, 4.54, 35.87], [-3.77, 3.11, 35.86], [-1.26, 1.68, 35.86], [-3.84, 0.23, 35.8], [-4.69, 4.58, 33.54], [-2.2, 0.23, 33.54], [-4.71, 1.66, 33.54], [-2.13, 3.11, 33.54], [-1.35, 4.65, 31.28], [-3.76, 3.1, 31.17], [-1.13, 1.72, 31.15], [-3.82, 0.31, 31.25], [-4.7, 4.67, 29.15], [-2.19, 0.33, 28.91], [-4.95, 1.56, 28.71], [-1.98, 3.3, 29.01], [-20.07, 1.75, 38.06], [-17.68, 3.11, 38.06], [-20.06, 4.46, 38.06], [-17.55, 0.23, 38.16], [-16.67, 1.66, 35.87], [-19.18, 0.23, 35.86], [-16.67, 4.57, 35.86], [-19.25, 3.11, 35.8], [-20.1, 1.7, 33.54], [-17.61, 3.11, 33.54], [-20.11, 4.54, 33.54], [-17.54, 0.23, 33.54], [-16.61, 1.73, 31.28], [-19.08, 0.35, 31.25], [-16.65, 4.56, 31.3], [-19.22, 3.14, 31.28], [-19.77, 1.8, 28.74], [-17.47, 3.21, 29.16], [-20.11, 4.76, 29.26], [-17.33, 0.26, 29.07]], "largest_force_eV_per_A": 0.053}, "run_times": ["structure search with the learned potential PET-MAD and D3 (260 atoms): 505 s on 16 vCPUs (AMD EPYC).", "r²SCAN+rVV10 potentials and edges of a bulk crystal in our DFT code (12 atoms): 6 s on 16 vCPUs (AMD EPYC).", "HSE06 band edges of a bulk crystal in our DFT code (12 atoms): 13 s on 16 vCPUs (AMD EPYC).", "r²SCAN+rVV10 relaxation of a slab in our DFT code, 3 runs (80 to 260 atoms): 96 to 3,081 s each on 16 vCPUs (AMD EPYC).", "r²SCAN+rVV10 single point of a slab in our DFT code (260 atoms): 328 s on 60 vCPUs (AMD EPYC).", "r²SCAN+rVV10 single point of a slab in our DFT code, 2 runs (80 to 180 atoms): 32 to 233 s each on 16 vCPUs (AMD EPYC)."]}